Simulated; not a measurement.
{"material": "amorphous Al₇₀Si₂₄Ti₆ oxide", "family": "silicate, aluminate and oxynitride glasses", "design": {"Al": 70, "Mg": 0, "Sr": 0, "La": 0, "Y": 0, "Sc": 0, "Ta": 0, "Ti": 6, "nitrogen": 0}, "nominal_atomic_percent": {"Al": 26.41, "Si": 9.06, "Ti": 2.26, "O": 62.26}, "method": "One small cell of this glass, which a learned potential quenched from the melt. r²SCAN in the DFT code relaxed the atoms without spin, in a cell whose volume the potential had set, and HSE06 was run on the result. A gap lies between a cell's highest filled and lowest empty levels at Γ, so tail and defect states count. The formation energy is from the elements' crystals and O₂ and N₂ molecules, with no correction. The quench is many orders of magnitude faster than any real melt's, and the glass has no hydrogen or pores, so a deposited film may be denser or lighter. This composition may crystallise or unmix when it is really melted.", "check_against_measurements": "None of these values has been checked against measurements.", "atoms_in_the_cell": {"Al": 22, "O": 51, "Si": 7, "Ti": 2}, "shows_crystalline_order": false, "formation_energy_ev_per_atom": -3.053, "r2scan_gap_ev": 3.645, "hse06_gap_ev": 5.023, "relaxation": {"converged": true, "steps": 8, "energy_change_ev": -0.082, "largest_force_left_ev_per_angstrom": 0.041}, "structure_from_the_learned_potential": {"cubic_cell_side_angstrom": 10.053, "positions_angstrom": {"Al": [[7.271, 9.919, 9.824], [5.019, 4.779, 0.136], [4.035, 2.085, 4.629], [0.279, 9.846, 4.535], [5.16, 4.102, 6.942], [8.883, 7.092, 3.897], [6.445, 1.686, 2.306], [5.994, 9.692, 4.724], [7.937, 1.485, 6.444], [2.977, 9.153, 5.408], [3.705, 6.952, 6.827], [6.564, 7.432, 1.733], [5.057, 10.04, 7.567], [7.498, 4.893, 1.462], [9.678, 1.061, 9.608], [4.539, 9.745, 0.688], [6.376, 6.441, 5.364], [9.202, 6.335, 6.922], [1.206, 9.055, 0.108], [8.471, 9.788, 2.165], [0.154, 9.495, 7.2], [3.44, 7.476, 1.353]], "O": [[6.117, 5.954, 0.929], [6.286, 4.783, 4.773], [9.936, 9.953, 0.952], [8.278, 0.589, 8.593], [3.649, 6.177, 0.149], [2.865, 7.255, 5.286], [9.147, 8.825, 3.534], [2.905, 9.13, 0.662], [2.643, 2.121, 0.329], [9.677, 2.797, 9.82], [5.172, 5.947, 6.687], [4.056, 8.711, 6.937], [0.769, 3.472, 2.15], [7.701, 6.463, 2.734], [1.818, 8.895, 3.831], [1.492, 4.66, 9.855], [7.577, 1.073, 1.075], [5.486, 2.453, 3.716], [4.09, 3.173, 5.939], [8.124, 5.452, 8.05], [9.78, 7.86, 7.437], [9.176, 2.724, 7.133], [4.201, 0.294, 4.782], [5.011, 8.312, 1.651], [5.598, 9.716, 9.289], [9.164, 0.244, 5.952], [7.603, 8.633, 0.978], [0.312, 1.152, 3.41], [0.875, 0.074, 8.74], [0.946, 3.137, 4.923], [4.768, 1.223, 1.556], [1.309, 7.309, 0.038], [7.751, 2.476, 4.981], [2.548, 6.286, 7.896], [5.886, 7.963, 4.691], [1.652, 2.919, 7.452], [8.148, 6.659, 5.485], [6.779, 3.888, 10.0], [1.476, 9.805, 6.028], [0.256, 5.048, 6.561], [0.477, 6.543, 4.031], [2.812, 2.307, 3.151], [9.12, 5.04, 0.87], [6.915, 0.234, 3.297], [4.355, 3.802, 1.44], [2.773, 6.703, 2.704], [3.943, 1.252, 8.015], [6.382, 0.358, 6.385], [6.627, 3.151, 7.383], [7.293, 3.464, 2.569], [4.342, 4.055, 8.621]], "Si": [[3.584, 2.438, 1.597], [1.085, 2.542, 3.43], [6.789, 3.414, 4.161], [2.159, 6.1, 9.424], [0.262, 4.008, 0.69], [0.46, 3.479, 6.476], [1.904, 7.24, 3.921]], "Ti": [[3.032, 2.645, 8.566], [7.919, 3.78, 8.532]]}}, "structure_relaxed_by_dft": {"cubic_cell_side_angstrom": 10.053, "positions_angstrom": {"Al": [[7.271, 9.957, 9.837], [5.029, 4.776, 0.128], [4.031, 2.08, 4.645], [0.297, 9.844, 4.52], [5.161, 4.124, 6.912], [8.874, 7.097, 3.904], [6.439, 1.683, 2.331], [5.985, 9.675, 4.732], [7.984, 1.436, 6.449], [2.985, 9.141, 5.383], [3.681, 6.94, 6.817], [6.557, 7.438, 1.733], [5.055, 10.024, 7.564], [7.489, 4.883, 1.46], [9.684, 1.091, 9.582], [4.529, 9.749, 0.69], [6.38, 6.437, 5.364], [9.223, 6.323, 6.919], [1.192, 9.068, 0.09], [8.464, 9.788, 2.163], [0.215, 9.463, 7.173], [3.417, 7.474, 1.34]], "O": [[6.112, 5.957, 0.937], [6.294, 4.745, 4.854], [9.909, 9.97, 0.922], [8.253, 0.64, 8.592], [3.654, 6.183, 0.127], [2.853, 7.262, 5.274], [9.147, 8.831, 3.526], [2.895, 9.147, 0.659], [2.648, 2.139, 0.308], [9.663, 2.824, 9.831], [5.167, 5.965, 6.695], [4.046, 8.7, 6.935], [0.779, 3.47, 2.15], [7.665, 6.476, 2.764], [1.816, 8.888, 3.814], [1.47, 4.691, 9.868], [7.573, 1.085, 1.099], [5.488, 2.444, 3.744], [4.068, 3.164, 5.961], [8.152, 5.43, 8.062], [9.855, 7.831, 7.424], [9.186, 2.721, 7.113], [4.202, 0.291, 4.775], [4.994, 8.309, 1.646], [5.601, 9.722, 9.294], [9.179, 0.186, 5.952], [7.592, 8.642, 0.965], [0.314, 1.156, 3.399], [0.856, 0.077, 8.721], [0.98, 3.116, 4.931], [4.765, 1.242, 1.553], [1.328, 7.323, 0.044], [7.751, 2.425, 4.985], [2.519, 6.278, 7.887], [5.861, 7.949, 4.693], [1.645, 2.921, 7.481], [8.149, 6.674, 5.502], [6.78, 3.896, 10.015], [1.505, 9.834, 6.0], [0.279, 5.041, 6.544], [0.466, 6.554, 4.038], [2.821, 2.302, 3.151], [9.13, 5.064, 0.933], [6.889, 0.211, 3.299], [4.347, 3.826, 1.455], [2.766, 6.685, 2.692], [3.931, 1.226, 7.994], [6.384, 0.338, 6.394], [6.627, 3.202, 7.378], [7.287, 3.472, 2.608], [4.345, 4.04, 8.612]], "Si": [[3.581, 2.458, 1.585], [1.091, 2.541, 3.428], [6.796, 3.396, 4.194], [2.157, 6.106, 9.422], [0.253, 4.032, 0.701], [0.474, 3.476, 6.48], [1.896, 7.237, 3.902]], "Ti": [[3.059, 2.636, 8.526], [7.912, 3.767, 8.52]]}}, "run_times": ["a learned potential's quench at 7 K/ps in LAMMPS, 4 melts to a run, 4 runs (400 to 403 atoms): 4,121 to 5,022 s each on 4 vCPUs (AMD EPYC).", "a learned potential's quench of 6 small cells in LAMMPS (82 atoms): 229 s on 4 vCPUs (AMD EPYC).", "r²SCAN relaxation, 6 runs (77 to 82 atoms): 17 to 44 s each on 16 vCPUs (AMD EPYC, Intel Xeon).", "r²SCAN single point, 6 runs (77 to 82 atoms): 5 to 7 s each on 16 vCPUs (AMD EPYC).", "HSE06 single point, 6 runs (77 to 82 atoms): 12 to 38 s each on 16 vCPUs (AMD EPYC, Intel Xeon)."]}